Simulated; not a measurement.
{"formula": "Fr2RbZnF6", "space_group": "Fm-3m", "property": "Bader charges", "method": {"name": "r²SCAN, with Bader's analysis of the density", "program": "our DFT code", "known_error": "In our tests on over 100 crystals, our DFT code's and VASP's mean charges of an element differed by 0.01 e in the median, and by about 0.3 e at most, in perchlorates, where our DFT code's match a calculation with all the electrons."}, "notes": ["A Bader charge is not an oxidation state: in a salt it's usually smaller, and in an alloy it also counts how the atoms share the space.", "Our own script averages the atoms' charges, and gives any maximum of the density on a bond between two like atoms of a non-metal or metalloid to those atoms.", "Electrons between the atoms, as in an electride, count as an atom's unless the density has a maximum there.", "The values leave out spin–orbit coupling.", "The remaining notes are on the crystal's structure and ground state.", "Nearly all the compounds of Fr from which the hull is built are copies of like elements' compounds, so a missing competing phase is likelier than usual.", "Without a U, r²SCAN can turn an insulating oxide or halide with moments into a metal.", "r²SCAN can give a metal moments that are too large, or that the real one lacks, and can choose the wrong order."], "caution": "The crystal's structure or ground state is in some doubt; see the notes after the results.", "structure": {"cell": {"a": 9.256}, "sites": [["Fr", "8c", 0.25, 0.25, 0.25], ["Rb", "4a", 0, 0, 0], ["Zn", "4b", 0.5, 0.5, 0.5], ["F", "24e", 0.2894, 0, 0]], "relaxed_in": "r²SCAN", "starting_structure": "a guess, made by putting other elements into another crystal's structure, with its cell estimated from like compounds, by learned potentials and a fit to DFT's volumes"}, "values": {"mean_charges_e": {"Fr": 0.94, "Rb": 0.9, "Zn": 1.7, "F": -0.75}, "mean_basin_volumes_Å3": {"Fr": 38.0, "Rb": 23.1, "Zn": 7.4, "F": 15.3}}, "ground_state": {"method": "r²SCAN", "program": "our DFT code", "energy_above_hull_meV_per_atom": 0, "magnetic_order": "ferromagnetic", "kind_of_order_is_decided_in_this_method": false}, "notes_on_the_results": {"notes": ["The remaining notes are on the crystal's structure and ground state.", "The magnetic order is undecided, since the lowest states are too close to rank with confidence.", "The Zn ions lie on a symmetry axis and, by a rough count from the net moment, may have their d level partly filled. Uniform strains that split it led to no clearly lower state, but no run started from a Jahn–Teller distortion that alternates from ion to ion. So r²SCAN could have missed a gap that needs such a distortion, or an order of the orbitals or charges."]}, "run_times": {"this_property": ["Our DFT code, r²SCAN single point with Bader charges (10 atoms, 432 k-points, spin-polarised): 21 s on 4 vCPUs (AMD EPYC)."]}}